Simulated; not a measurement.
{"formula": "Nb5GaP2", "space_group": "I4/mcm", "property": "plasma frequency and Fermi velocity", "method": {"name": "r²SCAN", "program": "The DFT code and BoltzTraP2 26.3.1", "known_error": "In our tests on 28 metals, its plasma frequencies missed the measured ones by 13% in the median and were mostly too high, most of all in the magnets Fe and FeSn, at 1.7 and 2.6 times the measured."}, "notes": ["BoltzTraP2 interpolated the bands from 520 irreducible k-points. The sums over the Fermi surface are at 300 K, without spin–orbit coupling. The plasma frequency is Drude's, unscreened. All electrons are taken to have one mean free path λ, which isn't calculated. Correlations that make electrons heavier are left out."], "values": {"plasma_frequency_eV": 3.95, "rms_fermi_velocity_1e5_m_per_s": 4.47, "resistivity_times_mean_free_path_1e-16_ohm_m2": 15.1, "lowest_plasma_frequency_eV": 3.86, "highest_plasma_frequency_eV": 4.14, "resistivity_times_mean_free_path_along_best_axis_1e-16_ohm_m2": 14.0, "resistivity_times_mean_free_path_along_worst_axis_1e-16_ohm_m2": 15.8}, "structure": {"cell": {"a": 6.615, "c": 11.676}, "sites": [["Nb", "4c", 0, 0, 0], ["Nb", "16l", 0.1583, 0.6583, 0.144], ["Ga", "4a", 0, 0, 0.25], ["P", "8h", 0.3616, 0.8616, 0]], "relaxed_in": "r²SCAN", "starting_structure": "a guess, made by putting other elements into another crystal's structure, and relaxing or resizing it with learned potentials"}, "ground_state": {"method": "r²SCAN", "program": "dft", "energy_above_hull_meV_per_atom": 0, "magnetic_order": "none"}, "notes_on_the_results": {"notes": ["The plasma frequency is 3.86 eV in the ab plane and 4.14 along c, with a root mean square of 3.95. On their own k-mesh, these sums have 0.48 states per eV and atom at the Fermi level.", "The resistivity times λ is 15.8 × 10⁻¹⁶ Ω m² in the ab plane and 14.0 along c, with a harmonic mean of 15.1."]}, "run_times": {"this_property": ["r²SCAN single point with band energies, 7 runs (16 atoms, 200 k-points): from 8 s (bands at 38 k-points) to 38 s (bands at 320 k-points) on 16 vCPUs (AMD EPYC), summing to 3.0 min.", "BoltzTraP2, band interpolation and Boltzmann transport, 4 runs (16 atoms, 8 bands): from 4 s (38 irreducible k-points) to 6 s (520 irreducible k-points) on 4 vCPUs (AMD EPYC), summing to 20 s.", "Together these used 49 vCPU-minutes."]}}